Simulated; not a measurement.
{"material": "Pnma Sr₂Sn(100) on R-3m Sr₃P₂O₈(01-15)", "family": "junctions of semiconductors and insulators", "design": {"substrate": "Sr3P2O8", "film": "Sr2Sn", "fit": 1}, "method": "One abrupt interface between two stoichiometric slabs in vacuum, at 0 K, with the film strained to the substrate. Indices are on the axes of each space group's standard setting. Each crystal was relaxed beforehand in r²SCAN+rVV10 in VASP. The learned potential PET-MAD ranked its faces and endings, and with D3 chose the arrangement, and but for magnetic metals and some other magnets set the film's thinning and inner displacements and each slab's far face, which DFT holds as they are. r²SCAN+rVV10 in our DFT code (PAW, 480 eV, dipole correction) relaxed up to 6 Å on each side of the interface, and the same atoms of each slab alone, for up to three pairs of endings. The values are those of the pair with the highest work of separation less the cost of its two cuts, which is the potential's less what the bare slabs gain in DFT. Band edges are those of the unstrained bulk crystals in HSE06, plus any spin–orbit shift from r²SCAN in VASP, lined up by the atoms' potentials in each slab's middle, and followed to the interface along any field there.", "check_against_measurements": {"summary": "The valence offsets were compared with published measurements on 103 pairs, whatever face was measured, and the conduction offsets on 40, many of them derived from measured gaps. They were 0.91 and 0.93 eV off (root mean square). Half of the valence offsets were within 0.38 eV, but 19 missed by over 1 eV, and the worst by 3.9 eV. Sorted afterwards, those with a face that is said to be made neutral by a partly filled plane, or with a warning of a field, did no better than predicting no change, and those with a gap of over 6 eV were about 1.2 eV off. The work and the dipole are unchecked. About a fifth of the library was added after this comparison: most of its magnets, ordered alloys and semimetals, every crystal of over 24 atoms, and those with Pr, Nd or a noble gas.", "properties": {"valence offset": {"bar": "missed, with a mean error in a change of 0.92 eV, against a bar of 0.35 and 1.76 for predicting no change", "least_change_taken_as_resolved": "0.95 eV"}, "conduction offset": {"bar": "missed, with a mean error in a change of 0.70 eV, against a bar of 0.35 and 1.42 for predicting no change", "least_change_taken_as_resolved": "0.95 eV"}}}, "known_limit": "Our DFT code often warns that a k-mesh, which is shifted off Γ, lacks the crystal's symmetry. For 107 bulk crystals with that warning, the HSE06 gaps were within 0.1 eV of VASP's. Its effect on the slabs is untested.", "warnings": ["Nothing tests how far the two crystals would react in time, or whether this interface could be grown. Other faces, endings or oxygen contents can give very different values."], "substrate": {"formula": "Sr3P2O8", "space_group": "R-3m", "lattice_lengths_A": [5.363, 5.363, 19.742], "face": "(01-15)", "cells_in_the_ending": 1, "outer_planes_before_relaxing": "O₃, O at 0.6 Å, Sr₃P₂ at 1.1 Å, O at 1.5 Å", "on_the_relaxed_bare_face": "each element's outermost atom lies at a depth of 0.0 Å for O, 1.0 Å for P and 1.1 Å for Sr", "hse06_gap_eV": 7.53, "r2scan_rvv10_gap_without_spin_orbit_coupling_eV": 6.48, "spin_orbit_coupling_included": true, "bare_ionisation_energy_eV": 7.91, "bare_electron_affinity_eV": 0.38}, "film": {"formula": "Sr2Sn", "space_group": "Pnma", "lattice_lengths_A": [8.388, 5.35, 10.078], "face": "(100)", "cells_in_the_ending": 1, "outer_planes_before_relaxing": "Sr, Sr at 1.1 Å, Sn₂ at 1.9 Å, Sr at 2.7 Å", "on_the_relaxed_bare_face": "each element's outermost atom lies at a depth of 0.0 Å for Sr and 1.3 Å for Sn", "note": "The lattice lengths are the unstrained crystal's, and the bare levels the strained film's.", "hse06_gap_eV": 0.53, "r2scan_rvv10_gap_without_spin_orbit_coupling_eV": 0.47, "spin_orbit_coupling_included": true, "bare_ionisation_energy_eV": 2.4, "bare_electron_affinity_eV": 1.88}, "fit": "2 cells of Sr₂Sn(100) on 2 of Sr₃P₂O₈(01-15), with [010] along [2-1-10], in 109.0 Å² and 228 atoms; the film is strained by +0.8% and +0.2% in the plane and −1.0% along its normal", "values": {"valence_offset_eV": 5.14, "conduction_offset_eV": -1.87, "work_of_separation_J_per_m2": 0.92, "shortest_distance_across_A": 2.44, "interface_dipole_eV": -0.37, "alignment": "straddling (type I), with the lower conduction edge in Sr₂Sn and the higher valence edge in Sr₂Sn"}, "standard_errors": {}, "definitions": {"valence_offset_eV": "The film's valence edge less the substrate's.", "conduction_offset_eV": "The film's conduction edge less the substrate's.", "work_of_separation_J_per_m2": "The energy to part the interface into two relaxed slabs, with the film still strained.", "shortest_distance_across_A": "The shortest distance between an atom of the substrate and one of the film.", "interface_dipole_eV": "How far joining raises the film's levels against the substrate's, from where a common vacuum level puts them."}, "search": ["the learned potential PET-MAD, with D3's dispersion, relaxed 32 placings, and has a work of separation of 1.06 J/m² for this one", "Sr₃P₂O₈ ends, before relaxing and in one cell of its face, in O₃, O at 0.6 Å, Sr₃P₂ at 1.1 Å, O at 1.5 Å", "Sr₂Sn ends, before relaxing and in one cell of its face, in Sr, Sr at 1.1 Å, Sn₂ at 1.9 Å, Sr at 2.7 Å"], "other_endings": [], "bonding": "shortest distance across 2.44 Å (Sr–O, the film's atom first); contacts within 1.17 times their covalent radii and 0.7 Å of both atoms' shortest: Sr–O 9.2 per nm² at 2.44–2.68 Å, Sr–P 3.7 per nm² at 3.09–3.23 Å", "structure": {"cell_A": [[5.363, 0.0, 0.0], [0.0, 20.321, 0.0], [0.0, 0.0, 56.0]], "symbols": "O O O O P Sr Sr Sr P O O O O O O O O P Sr Sr Sr P O O O O O O O O P Sr Sr Sr P O O O O O O O O P Sr Sr Sr P O O O O O O O O P Sr Sr Sr P O O O O O O O O P Sr Sr Sr P O O O O O O O O P Sr Sr Sr P O O O O O O O O P Sr Sr Sr P O O O O O O O O P Sr Sr Sr P O O O O O O O O P Sr Sr Sr P O O O O O O O O P Sr Sr Sr P O O O O O O O O P Sr Sr Sr P O O O O Sr Sr Sn Sn Sr Sr Sr Sr Sn Sn Sr Sr Sr Sr Sn Sn Sr Sr Sr Sr Sn Sn Sr Sr Sr Sr Sn Sn Sr Sr Sr Sr Sn Sn Sr Sr Sr Sr Sn Sn Sr Sr Sr Sr Sn Sn Sr Sr Sr Sr Sn Sn Sr Sr Sr Sr Sn Sn Sr Sr Sr Sr Sn Sn Sr Sr Sr Sr Sn Sn Sr Sr", "substrate_atoms": 156, "positions_from_the_learned_potential_A": [[0.66, 1.29, 6.59], [1.29, 4.69, 6.77], [4.07, 4.53, 6.95], [2.84, 9.04, 7.3], [0.04, 4.83, 7.62], [0.09, 8.86, 7.9], [2.5, 2.71, 7.63], [2.74, 6.48, 7.83], [0.21, 0.39, 7.72], [5.36, 6.36, 8.06], [4.18, 0.77, 8.32], [1.29, 0.58, 8.85], [0.2, 3.96, 8.9], [2.79, 5.11, 9.79], [4.0, 8.08, 9.88], [1.46, 8.08, 9.8], [2.75, 2.62, 10.25], [2.71, 8.29, 10.69], [0.03, 2.2, 10.59], [0.04, 6.11, 10.72], [5.36, 10.18, 10.96], [2.74, 4.04, 10.88], [2.66, 9.74, 11.23], [1.47, 4.22, 11.74], [3.99, 4.2, 11.78], [2.68, 7.29, 11.85], [0.0, 8.58, 12.73], [3.94, 1.45, 12.82], [1.42, 1.45, 12.82], [0.0, 6.14, 13.36], [2.68, 1.66, 13.7], [2.68, 5.72, 13.71], [2.68, 9.7, 13.8], [0.0, 3.53, 13.89], [0.0, 7.59, 13.9], [2.68, 3.11, 14.24], [4.11, 7.8, 14.77], [1.26, 7.8, 14.77], [2.68, 0.67, 14.86], [0.0, 1.96, 15.74], [1.26, 4.99, 15.83], [4.11, 4.99, 15.83], [2.68, 9.68, 16.37], [5.36, 5.2, 16.7], [0.0, 9.26, 16.71], [2.68, 3.08, 16.8], [2.68, 7.07, 16.89], [0.0, 0.96, 16.91], [0.0, 6.65, 17.24], [4.11, 1.18, 17.78], [1.26, 1.18, 17.78], [5.36, 4.21, 17.87], [2.67, 5.51, 18.85], [3.97, 8.54, 18.9], [1.45, 8.52, 18.88], [2.7, 3.05, 19.45], [2.7, 8.74, 19.76], [0.01, 2.63, 19.64], [0.06, 6.6, 19.78], [2.7, 0.43, 19.84], [2.73, 4.5, 20.0], [5.36, 0.04, 20.29], [1.49, 4.69, 20.92], [4.0, 4.71, 20.85], [2.72, 7.76, 20.94], [0.18, 8.96, 21.63], [4.16, 2.03, 21.89], [1.64, 1.9, 22.18], [0.06, 6.54, 22.45], [2.98, 2.14, 22.89], [2.75, 6.31, 22.93], [0.2, 20.28, 22.78], [0.15, 4.01, 22.84], [0.02, 8.04, 22.84], [2.97, 3.56, 23.52], [4.02, 8.3, 23.5], [1.15, 8.29, 23.86], [3.26, 1.11, 24.01], [3.34, 11.45, 6.59], [3.97, 14.85, 6.77], [1.39, 14.69, 6.95], [0.15, 19.2, 7.3], [2.72, 14.99, 7.62], [2.78, 19.02, 7.9], [5.19, 12.87, 7.63], [0.06, 16.64, 7.83], [2.89, 10.55, 7.72], [2.68, 16.52, 8.06], [1.5, 10.93, 8.32], [3.97, 10.74, 8.85], [2.88, 14.12, 8.9], [0.1, 15.27, 9.79], [1.32, 18.24, 9.88], [4.15, 18.24, 9.8], [0.07, 12.78, 10.25], [0.03, 18.45, 10.69], [2.71, 12.36, 10.59], [2.72, 16.27, 10.72], [2.68, 0.02, 10.96], [0.06, 14.2, 10.88], [5.34, 19.91, 11.23], [4.16, 14.38, 11.74], [1.31, 14.36, 11.78], [5.36, 17.45, 11.85], [2.68, 18.74, 12.73], [1.26, 11.61, 12.82], [4.11, 11.61, 12.82], [2.68, 16.3, 13.36], [5.36, 11.82, 13.7], [5.36, 15.88, 13.71], [5.36, 19.86, 13.8], [2.68, 13.69, 13.89], [2.68, 17.75, 13.9], [0.0, 13.27, 14.24], [1.42, 17.96, 14.77], [3.94, 17.96, 14.77], [5.36, 10.83, 14.86], [2.68, 12.12, 15.74], [3.94, 15.15, 15.83], [1.42, 15.15, 15.83], [0.0, 19.84, 16.37], [2.68, 15.36, 16.7], [2.68, 19.42, 16.71], [5.36, 13.24, 16.8], [0.0, 17.23, 16.89], [2.68, 11.12, 16.91], [2.68, 16.81, 17.24], [1.42, 11.34, 17.78], [3.94, 11.34, 17.78], [2.68, 14.37, 17.87], [0.02, 15.67, 18.85], [1.22, 18.68, 18.88], [4.07, 18.7, 18.91], [5.35, 13.21, 19.46], [5.34, 18.89, 19.76], [2.67, 12.79, 19.63], [2.61, 16.76, 19.78], [5.35, 10.6, 19.84], [5.32, 14.66, 20.0], [2.67, 10.2, 20.29], [4.03, 14.87, 20.84], [1.18, 14.85, 20.93], [5.33, 17.92, 20.94], [2.5, 19.12, 21.64], [1.05, 12.06, 22.19], [3.9, 12.18, 21.88], [2.64, 16.69, 22.45], [5.06, 12.29, 22.89], [5.3, 16.47, 22.94], [2.5, 10.11, 22.77], [2.54, 14.17, 22.84], [2.67, 18.2, 22.84], [5.06, 13.72, 23.52], [1.54, 18.45, 23.86], [4.03, 18.47, 23.5], [4.77, 11.27, 24.01], [1.35, 4.95, 49.41], [1.35, 0.85, 48.89], [4.03, 2.99, 48.13], [1.35, 18.15, 47.7], [4.03, 6.28, 46.98], [4.04, 20.27, 46.01], [1.35, 3.63, 45.57], [1.35, 17.76, 44.38], [4.03, 5.77, 43.62], [1.35, 0.69, 43.63], [4.03, 2.52, 42.87], [4.03, 18.9, 41.72], [1.35, 4.98, 41.37], [1.35, 1.04, 40.23], [4.03, 2.87, 39.46], [1.35, 18.11, 39.48], [4.03, 6.12, 38.71], [4.03, 20.22, 37.57], [1.35, 3.66, 37.22], [1.35, 17.76, 36.07], [4.03, 5.77, 35.31], [1.35, 0.69, 35.32], [4.03, 2.52, 34.56], [4.03, 18.9, 33.42], [1.35, 4.98, 33.06], [1.35, 1.04, 31.92], [4.03, 2.87, 31.16], [1.35, 18.11, 31.17], [4.05, 6.11, 30.29], [3.78, 20.27, 29.31], [1.06, 3.58, 28.81], [1.02, 17.61, 27.65], [4.32, 5.81, 26.81], [0.83, 0.71, 27.11], [3.45, 2.74, 26.01], [3.35, 19.41, 25.61], [1.35, 15.11, 49.41], [1.35, 11.02, 48.89], [4.03, 13.15, 48.13], [1.35, 7.99, 47.7], [4.03, 16.44, 46.98], [4.04, 10.1, 46.01], [1.35, 13.79, 45.57], [1.35, 7.6, 44.38], [4.03, 15.93, 43.62], [1.35, 10.85, 43.63], [4.03, 12.68, 42.87], [4.03, 8.74, 41.72], [1.35, 15.14, 41.37], [1.35, 11.2, 40.23], [4.03, 13.03, 39.46], [1.35, 7.95, 39.48], [4.03, 16.28, 38.71], [4.03, 10.06, 37.57], [1.35, 13.82, 37.22], [1.35, 7.6, 36.07], [4.03, 15.93, 35.31], [1.35, 10.85, 35.32], [4.03, 12.68, 34.56], [4.03, 8.74, 33.42], [1.35, 15.14, 33.06], [1.35, 11.2, 31.92], [4.03, 13.03, 31.16], [1.35, 7.95, 31.17], [4.01, 16.27, 30.29], [4.28, 10.12, 29.31], [1.64, 13.74, 28.81], [1.67, 7.45, 27.67], [3.73, 15.97, 26.81], [1.85, 10.87, 27.12], [4.6, 12.89, 26.02], [4.7, 9.25, 25.61]], "relaxed_positions_A": [[0.66, 1.29, 6.59], [1.29, 4.69, 6.77], [4.07, 4.53, 6.95], [2.84, 9.04, 7.3], [0.04, 4.83, 7.62], [0.09, 8.86, 7.9], [2.5, 2.71, 7.63], [2.74, 6.48, 7.83], [0.21, 0.39, 7.72], [5.36, 6.36, 8.06], [4.18, 0.77, 8.32], [1.29, 0.58, 8.85], [0.2, 3.96, 8.9], [2.79, 5.11, 9.79], [4.0, 8.08, 9.88], [1.46, 8.08, 9.8], [2.75, 2.62, 10.25], [2.71, 8.29, 10.69], [0.03, 2.2, 10.59], [0.04, 6.11, 10.72], [5.36, 10.18, 10.96], [2.74, 4.04, 10.88], [2.66, 9.74, 11.23], [1.47, 4.22, 11.74], [3.99, 4.2, 11.78], [2.68, 7.29, 11.85], [0.0, 8.58, 12.73], [3.94, 1.45, 12.82], [1.42, 1.45, 12.82], [0.0, 6.14, 13.36], [2.68, 1.66, 13.7], [2.68, 5.72, 13.71], [2.68, 9.7, 13.8], [0.0, 3.53, 13.89], [0.0, 7.59, 13.9], [2.68, 3.11, 14.24], [4.11, 7.8, 14.77], [1.26, 7.8, 14.77], [2.68, 0.67, 14.86], [0.0, 1.96, 15.74], [1.26, 4.99, 15.83], [4.11, 4.99, 15.83], [2.68, 9.68, 16.37], [5.36, 5.2, 16.7], [0.0, 9.26, 16.71], [2.68, 3.08, 16.8], [2.68, 7.07, 16.89], [0.0, 0.96, 16.91], [0.0, 6.65, 17.24], [4.11, 1.18, 17.78], [1.26, 1.18, 17.78], [5.36, 4.21, 17.87], [2.67, 5.48, 18.76], [3.96, 8.54, 18.84], [1.45, 8.53, 18.82], [2.7, 3.04, 19.39], [2.7, 8.71, 19.73], [0.04, 2.65, 19.69], [0.05, 6.63, 19.82], [2.71, 0.44, 19.86], [2.72, 4.5, 19.94], [5.36, -0.01, 20.31], [1.48, 4.69, 20.85], [4.01, 4.7, 20.77], [2.71, 7.66, 20.85], [0.16, 8.87, 21.51], [4.15, 2.04, 21.84], [1.62, 1.93, 21.96], [0.0, 6.52, 22.43], [2.92, 2.15, 22.76], [2.71, 6.34, 23.01], [0.22, 20.37, 22.88], [0.13, 4.03, 22.86], [-0.01, 8.03, 22.77], [2.88, 3.57, 23.41], [4.01, 8.36, 23.44], [1.14, 8.3, 23.75], [3.1, 1.09, 23.85], [3.34, 11.45, 6.59], [3.97, 14.85, 6.77], [1.39, 14.69, 6.95], [0.15, 19.2, 7.3], [2.72, 14.99, 7.62], [2.78, 19.02, 7.9], [5.19, 12.87, 7.63], [0.06, 16.64, 7.83], [2.89, 10.55, 7.72], [2.68, 16.52, 8.06], [1.5, 10.93, 8.32], [3.97, 10.74, 8.85], [2.88, 14.12, 8.9], [0.1, 15.27, 9.79], [1.32, 18.24, 9.88], [4.15, 18.24, 9.8], [0.07, 12.78, 10.25], [0.03, 18.45, 10.69], [2.71, 12.36, 10.59], [2.72, 16.27, 10.72], [2.68, 0.02, 10.96], [0.06, 14.2, 10.88], [5.34, 19.91, 11.23], [4.16, 14.38, 11.74], [1.31, 14.36, 11.78], [5.36, 17.45, 11.85], [2.68, 18.74, 12.73], [1.26, 11.61, 12.82], [4.11, 11.61, 12.82], [2.68, 16.3, 13.36], [5.36, 11.82, 13.7], [5.36, 15.88, 13.71], [5.36, 19.86, 13.8], [2.68, 13.69, 13.89], [2.68, 17.75, 13.9], [0.0, 13.27, 14.24], [1.42, 17.96, 14.77], [3.94, 17.96, 14.77], [5.36, 10.83, 14.86], [2.68, 12.12, 15.74], [3.94, 15.15, 15.83], [1.42, 15.15, 15.83], [0.0, 19.84, 16.37], [2.68, 15.36, 16.7], [2.68, 19.42, 16.71], [5.36, 13.24, 16.8], [0.0, 17.23, 16.89], [2.68, 11.12, 16.91], [2.68, 16.81, 17.24], [1.42, 11.34, 17.78], [3.94, 11.34, 17.78], [2.68, 14.37, 17.87], [0.02, 15.64, 18.76], [1.23, 18.69, 18.82], [4.08, 18.7, 18.85], [5.35, 13.2, 19.39], [5.35, 18.87, 19.73], [2.64, 12.81, 19.69], [2.63, 16.79, 19.82], [5.34, 10.6, 19.86], [5.32, 14.66, 19.94], [2.69, 10.15, 20.31], [4.04, 14.86, 20.77], [1.2, 14.85, 20.85], [5.33, 17.82, 20.85], [2.52, 19.04, 21.52], [1.07, 12.09, 21.96], [3.9, 12.2, 21.83], [2.68, 16.68, 22.43], [5.13, 12.31, 22.76], [5.33, 16.5, 23.01], [2.47, 10.21, 22.88], [2.56, 14.19, 22.86], [2.69, 18.19, 22.77], [5.16, 13.73, 23.41], [1.54, 18.46, 23.76], [4.04, 18.52, 23.44], [4.95, 11.25, 23.85], [1.34, 5.02, 49.34], [1.34, 0.93, 48.82], [4.03, 3.06, 48.06], [1.35, 18.22, 47.63], [4.03, 6.35, 46.91], [4.03, 20.34, 45.94], [1.35, 3.7, 45.5], [1.35, 17.83, 44.31], [4.03, 5.84, 43.55], [1.35, 0.76, 43.56], [4.03, 2.59, 42.8], [4.03, 18.97, 41.65], [1.35, 5.05, 41.3], [1.34, 1.11, 40.16], [4.02, 2.94, 39.39], [1.34, 18.18, 39.41], [4.03, 6.19, 38.64], [4.03, 20.29, 37.5], [1.34, 3.73, 37.15], [1.35, 17.83, 36.0], [4.03, 5.84, 35.24], [1.35, 0.76, 35.25], [4.03, 2.59, 34.49], [4.03, 18.97, 33.35], [1.35, 5.05, 32.99], [1.34, 1.11, 31.85], [4.02, 2.94, 31.09], [1.34, 18.18, 31.1], [4.06, 6.16, 30.22], [3.78, 20.36, 29.26], [0.95, 3.57, 28.68], [0.92, 17.64, 27.6], [4.45, 5.82, 26.63], [0.62, 0.78, 26.79], [3.29, 2.8, 25.89], [3.24, 19.44, 25.55], [1.34, 15.18, 49.34], [1.34, 11.09, 48.82], [4.03, 13.22, 48.06], [1.35, 8.06, 47.63], [4.03, 16.51, 46.91], [4.03, 10.18, 45.94], [1.35, 13.86, 45.5], [1.35, 7.67, 44.31], [4.03, 16.0, 43.55], [1.35, 10.92, 43.56], [4.03, 12.75, 42.8], [4.03, 8.81, 41.65], [1.35, 15.21, 41.3], [1.34, 11.27, 40.16], [4.02, 13.1, 39.39], [1.34, 8.02, 39.41], [4.03, 16.35, 38.64], [4.03, 10.13, 37.5], [1.34, 13.89, 37.15], [1.35, 7.67, 36.0], [4.03, 16.0, 35.24], [1.35, 10.92, 35.25], [4.03, 12.75, 34.49], [4.03, 8.81, 33.35], [1.35, 15.21, 32.99], [1.34, 11.27, 31.85], [4.02, 13.1, 31.09], [1.34, 8.02, 31.1], [3.99, 16.32, 30.22], [4.26, 10.2, 29.26], [1.73, 13.73, 28.68], [1.77, 7.48, 27.59], [3.6, 15.98, 26.63], [2.07, 10.94, 26.79], [4.76, 12.96, 25.89], [4.81, 9.28, 25.55]], "largest_force_eV_per_A": 0.03}, "run_times": ["structure search with the learned potential PET-MAD and D3 (228 atoms): 942 s on 16 vCPUs (AMD EPYC).", "r²SCAN+rVV10 potentials and edges of a bulk crystal in our DFT code, 2 runs (12 to 13 atoms): 5 to 6 s each on 16 vCPUs (AMD EPYC).", "HSE06 band edges of a bulk crystal in our DFT code, 2 runs (12 to 13 atoms): 11 to 15 s each on 16 vCPUs (AMD EPYC, Intel Xeon).", "r²SCAN+rVV10 relaxation of a slab in our DFT code (228 atoms): 1,148 s on 60 vCPUs (Intel Xeon).", "r²SCAN+rVV10 single point of a slab in our DFT code (228 atoms): 355 s on 60 vCPUs (Intel Xeon).", "r²SCAN+rVV10 relaxation of a slab in our DFT code, 2 runs (72 to 156 atoms): 171 to 204 s each on 16 vCPUs (AMD EPYC, Intel Xeon).", "r²SCAN+rVV10 single point of a slab in our DFT code, 2 runs (72 to 156 atoms): 64 to 149 s each on 16 vCPUs (Intel Xeon)."]}